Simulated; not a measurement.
{"material": "Pnma HfSi(110) on Fm-3m MnSe(100)", "family": "metals on semiconductors and insulators", "design": {"substrate": "MnSe", "film": "HfSi", "fit": 1}, "method": "One abrupt interface between two stoichiometric slabs in vacuum, at 0 K, with the film strained to the substrate. Indices are on the axes of each space group's standard setting. Each crystal was relaxed beforehand in r²SCAN+rVV10 in VASP. The learned potential PET-MAD ranked its faces and endings, and with D3 chose the arrangement, and but for magnetic metals and some other magnets set the film's thinning and inner displacements and each slab's far face, which DFT holds as they are. r²SCAN+rVV10 in our DFT code (PAW, 480 eV, dipole correction) relaxed up to 6 Å on each side of the interface, and the same atoms of each slab alone, for up to three pairs of endings. The values are those of the pair with the highest work of separation less the cost of its two cuts, which is the potential's less what the bare slabs gain in DFT. Band edges are those of the unstrained bulk crystals in HSE06, plus any spin–orbit shift from r²SCAN in VASP, lined up by the atoms' potentials in each slab's middle, and followed to the interface along any field there.", "check_against_measurements": {"summary": "The barriers were compared with published measurements on 249 pairs, whatever face was measured and with a pair's two barriers related by its measured gap, and were 0.45 eV off for electrons and 0.53 for holes (root mean square), with the largest misses on wide gaps. Their differences between two substrates under one metal beat predicting none, though for electrons only narrowly without the gaps of over 5 eV, but those between two metals on one substrate didn't: they were 0.44 eV off against 0.38, though 70% of those measured at 0.2 eV or more had the right sign. The works were compared with those of 62 pairs, mostly from liquid drops on ceramics or glass and then raised by 28% (the median by which the solid metals' calculated surface energies exceed their liquids' measured surface tensions), and were 0.76 J/m² too high on average, most of all on nitrides, SiC and diamond, and their differences were worse than predicting none (1.04 against 0.54 J/m²). The dipole is unchecked. Where two metals' barriers were calculated to differ by 0.65 eV or more, the measured difference was typically a third of that, so a ranking of metals is the calculation's, and may not hold in real contacts. The 25 electron barriers that were calculated at 0.6 eV or less, with 1.5 eV or more for holes, were 0.5 eV too low on average. About a fifth of the library was added after this comparison: most of its magnets, ordered alloys and semimetals, every crystal of over 24 atoms, and those with Pr, Nd or a noble gas. Eleven electron barriers with those metals, seven of them Cr's, were then 0.77 eV off, or 0.43 without Cr on BN, which was 2.2 eV too low. Three more were stopped unfinished.", "properties": {"electron barrier": {"bar": "missed, with an error in a change of substrate of 0.63 eV, against a bar of 0.40 and 1.31 for predicting no change", "least_change_taken_as_resolved": "0.65 eV"}, "hole barrier": {"bar": "missed, with an error in a change of substrate of 0.80 eV, against a bar of 0.40 and 1.71 for predicting no change", "least_change_taken_as_resolved": "0.8 eV"}}, "failed": {"a barrier's change between two metals on one substrate": "an error of 0.44 eV, against a bar of 0.40 and 0.38 for predicting no change", "work of separation": "an error in a change of 1.04 J/m², against a bar of 0.45 and 0.54 for predicting no change"}}, "known_limit": "Against measurements of liquid metals on crystals with a gap, this method's works of separation did worse than predicting no change. They are those of ideal, clean faces, and can be many times the measured ones, above all on diamond, SiC and nitrides. Our DFT code often warns that a k-mesh, which is shifted off Γ, lacks the crystal's symmetry. For 107 bulk crystals with that warning, the HSE06 gaps were within 0.1 eV of VASP's. Its effect on the slabs is untested.", "warnings": ["HSE06 can miss a magnet's gap by over 1 eV. It makes those of iron(III)'s and chromium(III)'s oxides too wide, and those of manganese(II)'s compounds too narrow.", "Nothing tests how far the two crystals would react in time, or whether this interface could be grown. Other faces, endings or oxygen contents can give very different values."], "substrate": {"formula": "MnSe", "space_group": "Fm-3m", "lattice_lengths_A": [5.398, 5.398, 5.398], "face": "(100)", "cells_in_the_ending": 1, "outer_planes_before_relaxing": "Mn₂Se₂, Mn₂Se₂ at 2.7 Å", "on_the_relaxed_bare_face": "each element's outermost atom lies at a depth of 0.0 Å for Se and 0.3 Å for Mn", "space_group_note": "The group is that without the spins. The cell was relaxed in a magnetic order of lower symmetry.", "hse06_gap_eV": 2.2, "r2scan_rvv10_gap_without_spin_orbit_coupling_eV": 1.45, "spin_orbit_coupling_included": true, "bare_ionisation_energy_eV": 4.95, "bare_electron_affinity_eV": 2.76}, "film": {"formula": "HfSi", "space_group": "Pnma", "lattice_lengths_A": [6.853, 3.761, 5.218], "face": "(110)", "cells_in_the_ending": 1, "outer_planes_before_relaxing": "Si, Hf at 0.4 Å, Hf at 0.9 Å, Si₂ at 1.5 Å (the cut goes through a plane of Si₂, and leaves it partly filled, with Si)", "on_the_relaxed_bare_face": "each element's outermost atom lies at a depth of 0.0 Å for Si and 0.6 Å for Hf", "note": "The lattice lengths are the unstrained crystal's, and the bare levels the strained film's.", "bare_work_function_eV": 4.05}, "fit": "3 cells of HfSi(110) on 4 of MnSe(100), with [1-10] along [01-1], in 116.6 Å² and 228 atoms; the film is strained by −2.4% and −2.4% in the plane and +1.4% along its normal", "values": {"electron_barrier_eV": 0.99, "hole_barrier_eV": 1.21, "work_of_separation_J_per_m2": 1.07, "shortest_distance_across_A": 2.44, "interface_dipole_eV": 0.31}, "standard_errors": {"work_of_separation_J_per_m2": 0.05, "electron_barrier_eV": 0.17, "hole_barrier_eV": 0.17, "interface_dipole_eV": 0.32, "shortest_distance_across_A": 0.1}, "definitions": {"electron_barrier_eV": "The substrate's conduction edge less the Fermi level.", "hole_barrier_eV": "The Fermi level less the substrate's valence edge.", "work_of_separation_J_per_m2": "The energy to part the interface into two relaxed slabs, with the film still strained.", "shortest_distance_across_A": "The shortest distance between an atom of the substrate and one of the film.", "interface_dipole_eV": "How far joining raises the film's levels against the substrate's, from where a common vacuum level puts them.", "standard_errors": "Rough allowances for tied endings, a field in a slab, charge in r²SCAN's bands or a semimetal's gap on the k-mesh. They aren't statistical, and leave out the method's own error."}, "search": ["the learned potential PET-MAD, with D3's dispersion, relaxed 32 placings of 2 pairs of endings, and has a work of separation of 0.98 J/m² for this one", "MnSe ends, before relaxing and in one cell of its face, in Mn₂Se₂, Mn₂Se₂ at 2.7 Å", "HfSi ends, before relaxing and in one cell of its face, in Si, Hf at 0.4 Å, Hf at 0.9 Å, Si₂ at 1.5 Å (the cut goes through a plane of Si₂, and leaves it partly filled, with Si)", "the potential has no spin, and was given Mg in place of Mn"], "other_endings": ["in the same DFT with HfSi ending in Hf, Si₂ at 0.6 Å, Hf at 1.2 Å, Hf at 1.6 Å, which ranks 0.07 J/m² behind: electron barrier 1.32 eV, hole barrier 0.87 eV, dipole −0.33 eV and work of separation 0.97 J/m², with a bare work function of 3.75 eV for HfSi and Hf–Se nearest across (its joined cell's furthest atom, of Mn, moved 0.34 Å)", "another pair of endings ties with the first, in this ranking or in the potential's alone, so its values could have come first"], "bonding": "shortest distance across 2.44 Å (Si–Mn, the film's atom first); contacts within 1.17 times their covalent radii and 0.7 Å of both atoms' shortest: Si–Mn 3.4 per nm² at 2.44–2.62 Å, Si–Se 1.7 per nm² at 2.54–2.58 Å, Hf–Se 6.0 per nm² at 2.67–3.34 Å, Hf–Mn 6.9 per nm² at 3.01–3.48 Å", "magnetism": ["bulk MnSe is antiferromagnetic, with 4.4 µB on Mn, which came lowest from 3 collinear starts in VASP's r²SCAN before it was relaxed, by 59 meV for each magnetic atom; longer and non-collinear orders weren't tried, and the real crystal's may differ", "in our DFT code's spheres, which differ from VASP's, its magnetic atoms nearest the interface have 4.1 to 4.3 µB on Mn, against 4.3 µB on Mn at the bare face; inside the slab they have 4.3 to 4.4 µB on Mn", "MnSe's cells are counted as magnetic ones, and its slab's moments needn't cancel", "MnSe's spin–orbit shifts are for one arbitrary direction of its spins", "with spins started as in the bulk, the joined cell has 0.3 µB, and its parts 0.0"], "moments_of_the_structures_atoms_bohr_magnetons": [4.36, 0.02, -4.36, -0.02, 4.38, -0.01, -4.38, 0.01, 4.36, 0.0, -4.36, -0.0, 4.35, -0.0, -4.35, 0.0, 4.35, 0.0, -4.35, -0.0, 4.35, 0.0, -4.35, -0.0, 4.36, 0.0, -4.37, -0.0, 4.35, -0.0, -4.35, -0.01, 4.09, -0.0, -4.11, 0.01, 4.36, 0.02, -4.36, -0.02, 4.38, -0.01, -4.38, 0.01, 4.36, 0.0, -4.36, -0.0, 4.35, -0.0, -4.35, 0.0, 4.35, -0.0, -4.35, -0.0, 4.35, -0.0, -4.35, -0.0, 4.32, -0.0, -4.35, 0.0, 4.29, 0.0, -4.31, -0.0, 4.22, 0.01, -4.12, 0.02, 4.36, 0.02, -4.36, -0.02, 4.38, -0.01, -4.38, 0.01, 4.36, 0.0, -4.36, -0.0, 4.35, -0.0, -4.35, 0.0, 4.35, -0.0, -4.35, -0.0, 4.35, -0.0, -4.35, -0.0, 4.3, -0.0, -4.36, 0.0, 4.35, -0.0, -4.31, 0.02, 4.18, 0.02, -4.31, 0.02, 4.36, 0.02, -4.36, -0.02, 4.38, -0.01, -4.38, 0.01, 4.36, 0.0, -4.36, -0.0, 4.35, -0.0, -4.35, 0.0, 4.35, 0.0, -4.35, -0.0, 4.35, 0.0, -4.35, -0.0, 4.36, 0.0, -4.36, -0.0, 4.37, -0.01, -4.37, -0.01, 4.11, 0.01, -4.24, 0.02, -0.0, -0.0, 0.0, 0.0, 0.0, -0.0, -0.0, 0.0, -0.0, 0.0, -0.0, 0.0, 0.0, 0.0, 0.0, 0.0, 0.0, 0.01, 0.0, -0.0, 0.0, -0.01, 0.0, 0.01, 0.0, 0.01, 0.06, -0.0, 0.0, 0.0, -0.0, -0.0, 0.0, 0.0, 0.0, -0.0, 0.0, -0.0, 0.0, 0.0, 0.0, -0.0, 0.0, -0.0, 0.0, -0.01, -0.0, 0.0, 0.0, -0.01, 0.03, -0.01, 0.01, -0.01, 0.01, -0.02, -0.0, -0.0, 0.0, -0.0, 0.0, 0.0, 0.0, -0.0, 0.0, -0.0, -0.0, 0.0, 0.0, 0.0, 0.01, 0.0, 0.0, -0.0, -0.0, 0.0, 0.0, 0.0, 0.02, 0.0, 0.0, -0.01, 0.01, -0.01], "structure": {"cell_A": [[0.0, 7.63, 0.0], [-15.278, 0.0, 0.0], [0.0, 0.0, 50.4]], "symbols": "Mn Se Mn Se Mn Se Mn Se Mn Se Mn Se Mn Se Mn Se Mn Se Mn Se Mn Se Mn Se Mn Se Mn Se Mn Se Mn Se Mn Se Mn Se Mn Se Mn Se Mn Se Mn Se Mn Se Mn Se Mn Se Mn Se Mn Se Mn Se Mn Se Mn Se Mn Se Mn Se Mn Se Mn Se Mn Se Mn Se Mn Se Mn Se Mn Se Mn Se Mn Se Mn Se Mn Se Mn Se Mn Se Mn Se Mn Se Mn Se Mn Se Mn Se Mn Se Mn Se Mn Se Mn Se Mn Se Mn Se Mn Se Mn Se Mn Se Mn Se Mn Se Mn Se Mn Se Mn Se Mn Se Mn Se Mn Se Mn Se Mn Se Mn Se Mn Se Mn Se Si Hf Hf Si Si Hf Hf Si Si Hf Hf Si Si Hf Hf Si Si Hf Hf Si Si Hf Hf Si Si Hf Hf Si Si Hf Hf Si Si Hf Hf Si Si Hf Hf Si Si Hf Hf Si Si Hf Hf Si Si Hf Hf Si Si Hf Hf Si Si Hf Hf Si Si Hf Hf Si Si Hf Hf Si Si Hf Hf Si Si Hf Hf Si Si Hf Hf Si Si Hf Hf Si", "substrate_atoms": 144, "positions_from_the_learned_potential_A": [[-11.46, 7.61, 7.79], [-9.55, 1.88, 7.57], [-11.46, 3.79, 7.79], [-9.55, 5.69, 7.57], [-9.55, 1.88, 10.32], [-11.46, 3.79, 10.43], [-9.55, 5.7, 10.32], [-11.46, 7.6, 10.43], [-11.46, 3.79, 13.13], [-9.55, 5.7, 13.13], [-11.46, 7.6, 13.13], [-9.55, 1.88, 13.13], [-9.55, 5.7, 15.83], [-11.46, 7.61, 15.83], [-9.55, 1.88, 15.83], [-11.46, 3.79, 15.83], [-11.46, 7.61, 18.53], [-9.55, 1.89, 18.53], [-11.46, 3.8, 18.53], [-9.55, 5.7, 18.53], [-9.55, 1.89, 21.23], [-11.46, 3.8, 21.23], [-9.55, 5.71, 21.23], [-11.46, 7.62, 21.23], [-11.46, 3.81, 23.93], [-9.55, 5.71, 23.93], [-11.46, 7.62, 23.93], [-9.55, 1.9, 23.93], [-9.54, 5.72, 26.59], [-11.45, 7.62, 26.78], [-9.51, 1.91, 26.62], [-11.43, 3.83, 26.73], [-11.55, 7.51, 29.42], [-9.31, 2.07, 29.46], [-7.59, 3.98, 29.4], [-9.56, 5.68, 29.58], [-7.64, 7.61, 7.79], [-5.73, 1.88, 7.57], [-7.64, 3.79, 7.79], [-5.73, 5.69, 7.57], [-5.73, 1.88, 10.32], [-7.64, 3.79, 10.43], [-5.73, 5.7, 10.32], [-7.64, 7.6, 10.43], [-7.64, 3.79, 13.13], [-5.73, 5.7, 13.13], [-7.64, 7.6, 13.13], [-5.73, 1.88, 13.13], [-5.73, 5.7, 15.83], [-7.64, 7.61, 15.83], [-5.73, 1.88, 15.83], [-7.64, 3.79, 15.83], [-7.64, 7.61, 18.53], [-5.73, 1.89, 18.53], [-7.64, 3.8, 18.53], [-5.73, 5.7, 18.53], [-5.73, 1.89, 21.23], [-7.64, 3.8, 21.23], [-5.73, 5.71, 21.23], [-7.64, 7.62, 21.23], [-7.64, 3.81, 23.93], [-5.73, 5.71, 23.93], [-7.64, 7.62, 23.93], [-5.73, 1.9, 23.93], [-5.69, 5.7, 26.62], [-7.63, 7.61, 26.72], [-5.76, 1.9, 26.55], [-7.63, 3.82, 26.7], [-7.65, 7.45, 29.37], [-5.88, 1.9, 29.53], [-3.89, 3.79, 29.46], [-5.64, 5.68, 29.41], [-3.82, 7.61, 7.79], [-1.91, 1.88, 7.57], [-3.82, 3.79, 7.79], [-1.91, 5.69, 7.57], [-1.91, 1.88, 10.32], [-3.82, 3.79, 10.43], [-1.91, 5.7, 10.32], [-3.82, 7.6, 10.43], [-3.82, 3.79, 13.13], [-1.91, 5.7, 13.13], [-3.82, 7.6, 13.13], [-1.91, 1.88, 13.13], [-1.91, 5.7, 15.83], [-3.82, 7.61, 15.83], [-1.91, 1.88, 15.83], [-3.82, 3.79, 15.83], [-3.82, 7.61, 18.53], [-1.91, 1.89, 18.53], [-3.82, 3.8, 18.53], [-1.91, 5.7, 18.53], [-1.91, 1.89, 21.23], [-3.82, 3.8, 21.23], [-1.91, 5.71, 21.23], [-3.82, 7.62, 21.23], [-3.82, 3.81, 23.93], [-1.91, 5.71, 23.93], [-3.82, 7.62, 23.93], [-1.91, 1.9, 23.93], [-1.96, 5.68, 26.66], [-3.83, 0.02, 26.66], [-1.92, 1.93, 26.57], [-3.85, 3.77, 26.69], [-3.78, 7.6, 29.25], [-2.02, 1.98, 29.34], [-0.04, 3.78, 29.5], [-2.02, 5.65, 29.55], [-0.0, 7.61, 7.79], [-13.37, 1.88, 7.57], [-0.0, 3.79, 7.79], [-13.37, 5.69, 7.57], [-13.37, 1.88, 10.32], [-0.0, 3.79, 10.43], [-13.37, 5.7, 10.32], [-0.0, 7.6, 10.43], [-15.28, 3.79, 13.13], [-13.37, 5.7, 13.13], [-15.28, 7.6, 13.13], [-13.37, 1.88, 13.13], [-13.37, 5.7, 15.83], [-15.28, 7.61, 15.83], [-13.37, 1.88, 15.83], [-15.28, 3.79, 15.83], [-15.28, 7.61, 18.53], [-13.37, 1.89, 18.53], [-15.28, 3.8, 18.53], [-13.37, 5.7, 18.53], [-13.37, 1.89, 21.23], [-15.28, 3.8, 21.23], [-13.37, 5.71, 21.23], [-15.28, 7.62, 21.23], [-15.28, 3.81, 23.93], [-13.37, 5.71, 23.93], [-15.28, 7.62, 23.93], [-13.37, 1.9, 23.93], [-13.38, 5.7, 26.61], [-0.01, 7.62, 26.71], [-13.36, 1.92, 26.62], [-0.0, 3.82, 26.76], [-0.07, 7.48, 29.28], [-13.32, 1.99, 29.4], [-11.4, 3.78, 29.4], [-13.4, 5.63, 29.63], [-1.32, 1.64, 42.83], [-3.87, 0.92, 42.18], [-2.6, 3.82, 41.69], [-5.12, 3.13, 41.54], [-2.53, 6.38, 41.22], [-5.12, 5.59, 40.57], [-1.28, 0.89, 40.15], [-3.89, 0.09, 39.69], [-1.33, 3.42, 39.41], [-3.84, 2.64, 39.0], [-2.56, 5.59, 38.5], [-5.04, 4.8, 38.03], [-2.51, 0.5, 37.76], [-5.12, 7.35, 37.33], [-1.32, 2.67, 36.84], [-3.92, 1.9, 36.41], [-1.38, 5.21, 36.13], [-3.87, 4.43, 35.59], [-2.59, 7.37, 35.18], [-5.07, 6.6, 34.65], [-2.56, 2.29, 34.48], [-5.15, 1.54, 34.05], [-1.31, 4.39, 33.59], [-3.9, 3.64, 32.84], [-1.35, 6.87, 32.78], [-3.84, 6.16, 32.18], [-2.45, 1.52, 31.97], [-4.94, 0.86, 31.58], [-6.42, 1.64, 42.83], [-8.96, 0.92, 42.18], [-7.69, 3.82, 41.69], [-10.21, 3.13, 41.54], [-7.62, 6.38, 41.22], [-10.21, 5.59, 40.57], [-6.38, 0.89, 40.15], [-8.98, 0.09, 39.69], [-6.42, 3.42, 39.41], [-8.93, 2.64, 39.0], [-7.65, 5.59, 38.5], [-10.13, 4.8, 38.03], [-7.6, 0.5, 37.76], [-10.21, 7.35, 37.33], [-6.41, 2.68, 36.81], [-8.99, 1.89, 36.4], [-6.46, 5.24, 36.1], [-8.95, 4.43, 35.62], [-7.65, 7.4, 35.1], [-10.16, 6.59, 34.73], [-7.64, 2.32, 34.42], [-10.23, 1.52, 34.04], [-6.41, 4.47, 33.52], [-9.01, 3.67, 32.91], [-6.45, 6.95, 32.57], [-8.97, 6.24, 32.3], [-7.67, 1.57, 31.87], [-10.27, 0.83, 31.52], [-11.51, 1.64, 42.83], [-14.05, 0.92, 42.18], [-12.78, 3.82, 41.69], [-0.02, 3.13, 41.54], [-12.72, 6.38, 41.22], [-0.03, 5.59, 40.57], [-11.47, 0.89, 40.15], [-14.07, 0.09, 39.69], [-11.51, 3.42, 39.41], [-14.02, 2.64, 39.0], [-12.74, 5.59, 38.5], [-15.23, 4.8, 38.03], [-12.7, 0.5, 37.76], [-0.03, 7.35, 37.33], [-11.49, 2.67, 36.84], [-14.09, 1.89, 36.44], [-11.55, 5.21, 36.13], [-14.04, 4.41, 35.66], [-12.77, 7.36, 35.2], [-15.26, 6.55, 34.75], [-12.73, 2.27, 34.51], [-0.05, 1.48, 34.13], [-11.51, 4.4, 33.6], [-14.1, 3.6, 32.98], [-11.56, 6.89, 32.78], [-14.01, 6.13, 32.37], [-12.75, 1.49, 32.01], [-15.24, 0.71, 31.67]], "relaxed_positions_A": [[-11.46, 7.61, 7.79], [-9.55, 1.88, 7.57], [-11.46, 3.79, 7.79], [-9.55, 5.69, 7.57], [-9.55, 1.88, 10.32], [-11.46, 3.79, 10.43], [-9.55, 5.7, 10.32], [-11.46, 7.6, 10.43], [-11.46, 3.79, 13.13], [-9.55, 5.7, 13.13], [-11.46, 7.6, 13.13], [-9.55, 1.88, 13.13], [-9.55, 5.7, 15.83], [-11.46, 7.61, 15.83], [-9.55, 1.88, 15.83], [-11.46, 3.79, 15.83], [-11.46, 7.61, 18.53], [-9.55, 1.89, 18.53], [-11.46, 3.8, 18.53], [-9.55, 5.7, 18.53], [-9.55, 1.89, 21.23], [-11.46, 3.8, 21.23], [-9.55, 5.71, 21.23], [-11.46, 7.62, 21.23], [-11.46, 3.81, 23.93], [-9.55, 5.71, 23.93], [-11.46, 7.62, 23.93], [-9.55, 1.9, 23.93], [-9.55, 5.76, 26.63], [-11.47, 7.63, 26.78], [-9.53, 1.87, 26.66], [-11.45, 3.85, 26.64], [-11.64, 7.4, 29.62], [-9.32, 2.17, 29.37], [-7.59, 4.04, 29.23], [-9.57, 5.72, 29.42], [-7.64, 7.61, 7.79], [-5.73, 1.88, 7.57], [-7.64, 3.79, 7.79], [-5.73, 5.69, 7.57], [-5.73, 1.88, 10.32], [-7.64, 3.79, 10.43], [-5.73, 5.7, 10.32], [-7.64, 7.6, 10.43], [-7.64, 3.79, 13.13], [-5.73, 5.7, 13.13], [-7.64, 7.6, 13.13], [-5.73, 1.88, 13.13], [-5.73, 5.7, 15.83], [-7.64, 7.61, 15.83], [-5.73, 1.88, 15.83], [-7.64, 3.79, 15.83], [-7.64, 7.61, 18.53], [-5.73, 1.89, 18.53], [-7.64, 3.8, 18.53], [-5.73, 5.7, 18.53], [-5.73, 1.89, 21.23], [-7.64, 3.8, 21.23], [-5.73, 5.71, 21.23], [-7.64, 7.62, 21.23], [-7.64, 3.81, 23.93], [-5.73, 5.71, 23.93], [-7.64, 7.62, 23.93], [-5.73, 1.9, 23.93], [-5.7, 5.69, 26.59], [-7.64, 7.62, 26.66], [-5.74, 1.95, 26.6], [-7.68, 3.82, 26.57], [-7.57, 7.38, 29.33], [-5.95, 1.97, 29.38], [-4.03, 3.74, 30.17], [-5.63, 5.63, 29.19], [-3.82, 7.61, 7.79], [-1.91, 1.88, 7.57], [-3.82, 3.79, 7.79], [-1.91, 5.69, 7.57], [-1.91, 1.88, 10.32], [-3.82, 3.79, 10.43], [-1.91, 5.7, 10.32], [-3.82, 7.6, 10.43], [-3.82, 3.79, 13.13], [-1.91, 5.7, 13.13], [-3.82, 7.6, 13.13], [-1.91, 1.88, 13.13], [-1.91, 5.7, 15.83], [-3.82, 7.61, 15.83], [-1.91, 1.88, 15.83], [-3.82, 3.79, 15.83], [-3.82, 7.61, 18.53], [-1.91, 1.89, 18.53], [-3.82, 3.8, 18.53], [-1.91, 5.7, 18.53], [-1.91, 1.89, 21.23], [-3.82, 3.8, 21.23], [-1.91, 5.71, 21.23], [-3.82, 7.62, 21.23], [-3.82, 3.81, 23.93], [-1.91, 5.71, 23.93], [-3.82, 7.62, 23.93], [-1.91, 1.9, 23.93], [-2.01, 5.65, 26.7], [-3.84, 0.04, 26.64], [-1.97, 1.98, 26.59], [-3.86, 3.79, 26.53], [-3.79, 7.59, 29.28], [-2.15, 2.13, 29.27], [-0.1, 3.79, 29.43], [-2.11, 5.59, 29.42], [-0.0, 7.61, 7.79], [-13.37, 1.88, 7.57], [-0.0, 3.79, 7.79], [-13.37, 5.69, 7.57], [-13.37, 1.88, 10.32], [-0.0, 3.79, 10.43], [-13.37, 5.7, 10.32], [-0.0, 7.6, 10.43], [-15.28, 3.79, 13.13], [-13.37, 5.7, 13.13], [-15.28, 7.6, 13.13], [-13.37, 1.88, 13.13], [-13.37, 5.7, 15.83], [-15.28, 7.61, 15.83], [-13.37, 1.88, 15.83], [-15.28, 3.79, 15.83], [-15.28, 7.61, 18.53], [-13.37, 1.89, 18.53], [-15.28, 3.8, 18.53], [-13.37, 5.7, 18.53], [-13.37, 1.89, 21.23], [-15.28, 3.8, 21.23], [-13.37, 5.71, 21.23], [-15.28, 7.62, 21.23], [-15.28, 3.81, 23.93], [-13.37, 5.71, 23.93], [-15.28, 7.62, 23.93], [-13.37, 1.9, 23.93], [-13.39, 5.75, 26.65], [-0.04, 7.65, 26.71], [-13.37, 1.9, 26.65], [-0.0, 3.84, 26.68], [-0.23, 7.34, 29.27], [-13.28, 2.09, 29.35], [-11.4, 3.86, 29.3], [-13.47, 5.6, 29.48], [-1.27, 1.6, 42.76], [-3.81, 0.88, 42.1], [-2.54, 3.78, 41.62], [-5.06, 3.09, 41.46], [-2.48, 6.34, 41.14], [-5.07, 5.55, 40.49], [-1.23, 0.85, 40.07], [-3.83, 0.05, 39.61], [-1.28, 3.38, 39.33], [-3.79, 2.6, 38.92], [-2.5, 5.55, 38.42], [-4.99, 4.76, 37.95], [-2.46, 0.46, 37.69], [-5.07, 7.31, 37.25], [-1.28, 2.64, 36.75], [-3.87, 1.86, 36.31], [-1.34, 5.19, 36.05], [-3.83, 4.4, 35.51], [-2.53, 7.36, 35.09], [-5.04, 6.58, 34.61], [-2.49, 2.26, 34.38], [-5.09, 1.49, 33.94], [-1.28, 4.41, 33.51], [-3.86, 3.63, 32.78], [-1.29, 6.86, 32.63], [-3.79, 6.18, 32.25], [-2.43, 1.51, 31.85], [-4.93, 0.81, 31.45], [-6.36, 1.6, 42.76], [-8.91, 0.88, 42.1], [-7.64, 3.78, 41.62], [-10.16, 3.09, 41.46], [-7.57, 6.34, 41.14], [-10.16, 5.55, 40.49], [-6.32, 0.85, 40.07], [-8.93, 0.05, 39.61], [-6.37, 3.38, 39.33], [-8.88, 2.6, 38.92], [-7.6, 5.55, 38.42], [-10.08, 4.76, 37.95], [-7.55, 0.46, 37.69], [-10.16, 7.31, 37.25], [-6.37, 2.65, 36.73], [-8.96, 1.86, 36.3], [-6.43, 5.2, 36.01], [-8.92, 4.39, 35.53], [-7.61, 7.38, 35.02], [-10.12, 6.57, 34.61], [-7.6, 2.29, 34.31], [-10.2, 1.49, 33.91], [-6.39, 4.45, 33.44], [-8.99, 3.65, 32.83], [-6.41, 6.92, 32.46], [-8.95, 6.21, 32.15], [-7.6, 1.6, 31.71], [-10.19, 0.85, 31.37], [-11.46, 1.6, 42.76], [-14.0, 0.88, 42.1], [-12.73, 3.78, 41.62], [0.03, 3.09, 41.46], [-12.66, 6.34, 41.14], [0.03, 5.55, 40.49], [-11.42, 0.85, 40.07], [-14.02, 0.05, 39.61], [-11.46, 3.38, 39.33], [-13.97, 2.6, 38.92], [-12.69, 5.55, 38.42], [-15.17, 4.76, 37.95], [-12.64, 0.46, 37.69], [0.03, 7.31, 37.25], [-11.45, 2.64, 36.76], [-14.06, 1.86, 36.34], [-11.51, 5.19, 36.04], [-14.01, 4.39, 35.56], [-12.71, 7.35, 35.09], [-15.21, 6.55, 34.64], [-12.69, 2.28, 34.41], [0.0, 1.47, 33.97], [-11.48, 4.42, 33.5], [-14.08, 3.62, 32.89], [-11.5, 6.89, 32.61], [-13.97, 6.13, 32.21], [-12.7, 1.51, 31.9], [-15.2, 0.72, 31.47]], "largest_force_eV_per_A": 0.064}, "run_times": ["structure search with the learned potential PET-MAD and D3 (228 atoms): 234 s on 16 vCPUs (AMD EPYC).", "r²SCAN+rVV10 potentials and edges of a bulk crystal in our DFT code (4 atoms): 10 s on 16 vCPUs (AMD EPYC).", "HSE06 band edges of a bulk crystal in our DFT code (4 atoms): 18 s on 16 vCPUs (AMD EPYC).", "r²SCAN+rVV10 relaxation of a slab in our DFT code, 3 runs (228 atoms): 3,222 to 3,887 s each on 60 vCPUs (Intel Xeon).", "r²SCAN+rVV10 single point of a slab in our DFT code, 3 runs (144 to 228 atoms): 316 to 1,449 s each on 60 vCPUs (Intel Xeon).", "r²SCAN+rVV10 relaxation of a slab in our DFT code, 3 runs (84 to 144 atoms): 104 to 725 s each on 16 vCPUs (Intel Xeon).", "r²SCAN+rVV10 single point of a slab in our DFT code, 2 runs (84 atoms): 51 to 71 s each on 16 vCPUs (Intel Xeon)."]}